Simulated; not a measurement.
{"series": "Ordered monolayers: R = 1H,1H,2H,2H-perfluorodecyl; Si(111), with one H on each top Si atom; 3.13 molecules per nm²", "what_changes": "the head", "about": "These values are gathered from the members' own records, and the series may have further members that aren't given here. A pair of members is compared in the methods that have both. The methods disagree on it if two put it in opposite orders, each by more than any stated margin, and it's otherwise too close to tell if one is within that margin. Signs are counted likewise. A percentage is null where the mean size is within the margin. Agreement between methods doesn't show that they're right.", "quantities": [{"quantity": "the energy of the equation, per molecule, in eV", "methods_and_checks": ["Plane-wave PAW DFT in VASP 6.6.1, at 0 K with no vibrations. rev-vdW-DF2 relaxed the structures, and r²SCAN+rVV10, optB88-vdW and BEEF-vdW are single points on those. These calculations missed our marks against measured monolayers, as their changes of work function are off by 69 to 87%, mostly too negative, and their energies are unchecked. A second, harder search of 55 random layers found a packing over 0.1 eV lower for 3 of them, by up to 0.3 eV (16%). It moved their changes of work function, which depend strongly on the packing, by about 0.14 eV (12%) on average, and by up to 1.6 eV."], "members": [{"member": "Si–H* + R–CH=CH₂ → Si–CH₂CH₂R*", "rev-vdW-DF2": -2.07, "r²SCAN+rVV10": -2.26, "optB88-vdW": -2.53, "BEEF-vdW": -2.06}, {"member": "Si–H* + R–C≡CH → Si–CH=CHR*", "rev-vdW-DF2": -2.73, "r²SCAN+rVV10": -2.96, "optB88-vdW": -3.23, "BEEF-vdW": -2.82}], "agreement": {"margin": 0.1, "all methods": {"on_each_member's_sign": {"agree": 2, "disagree": 0}, "on_each_pair's_order": {"agree": 1, "disagree": 0}}, "r²SCAN+rVV10 against rev-vdW-DF2": {"on_each_member's_sign": {"agree": 2, "disagree": 0}, "on_each_pair's_order": {"agree": 1, "disagree": 0}, "mean_difference": -0.21, "mean_absolute_difference_as_percent_of_the_mean_size": 8.7, "mean_absolute_difference_in_changes_between_members_as_percent_of_their_mean_size": 6.1}, "optB88-vdW against rev-vdW-DF2": {"on_each_member's_sign": {"agree": 2, "disagree": 0}, "on_each_pair's_order": {"agree": 1, "disagree": 0}, "mean_difference": -0.48, "mean_absolute_difference_as_percent_of_the_mean_size": 20.0, "mean_absolute_difference_in_changes_between_members_as_percent_of_their_mean_size": 6.1}, "BEEF-vdW against rev-vdW-DF2": {"on_each_member's_sign": {"agree": 2, "disagree": 0}, "on_each_pair's_order": {"agree": 1, "disagree": 0}, "mean_difference": -0.04, "mean_absolute_difference_as_percent_of_the_mean_size": 2.1, "mean_absolute_difference_in_changes_between_members_as_percent_of_their_mean_size": 15.2}}}, {"quantity": "the change of work function, in eV", "methods_and_checks": ["Plane-wave PAW DFT in VASP 6.6.1, at 0 K with no vibrations. rev-vdW-DF2 relaxed the structures, and r²SCAN+rVV10, optB88-vdW and BEEF-vdW are single points on those. These calculations missed our marks against measured monolayers, as their changes of work function are off by 69 to 87%, mostly too negative, and their energies are unchecked. A second, harder search of 55 random layers found a packing over 0.1 eV lower for 3 of them, by up to 0.3 eV (16%). It moved their changes of work function, which depend strongly on the packing, by about 0.14 eV (12%) on average, and by up to 1.6 eV."], "members": [{"member": "Si–H* + R–CH=CH₂ → Si–CH₂CH₂R*", "rev-vdW-DF2": 0.67, "r²SCAN+rVV10": 0.69, "optB88-vdW": 0.67, "BEEF-vdW": 0.68}, {"member": "Si–H* + R–C≡CH → Si–CH=CHR*", "rev-vdW-DF2": 0.94, "r²SCAN+rVV10": 0.94, "optB88-vdW": 0.96, "BEEF-vdW": 0.97}], "agreement": {"margin": 0.3, "all methods": {"on_each_member's_sign": {"agree": 2, "disagree": 0}, "on_each_pair's_order": {"agree": 0, "disagree": 0, "too_close_to_tell": 1}}, "r²SCAN+rVV10 against rev-vdW-DF2": {"on_each_member's_sign": {"agree": 2, "disagree": 0}, "on_each_pair's_order": {"agree": 0, "disagree": 0, "too_close_to_tell": 1}, "mean_difference": 0.01, "mean_absolute_difference_as_percent_of_the_mean_size": 1.2, "mean_absolute_difference_in_changes_between_members_as_percent_of_their_mean_size": null}, "optB88-vdW against rev-vdW-DF2": {"on_each_member's_sign": {"agree": 2, "disagree": 0}, "on_each_pair's_order": {"agree": 0, "disagree": 0, "too_close_to_tell": 1}, "mean_difference": 0.01, "mean_absolute_difference_as_percent_of_the_mean_size": 1.2, "mean_absolute_difference_in_changes_between_members_as_percent_of_their_mean_size": null}, "BEEF-vdW against rev-vdW-DF2": {"on_each_member's_sign": {"agree": 2, "disagree": 0}, "on_each_pair's_order": {"agree": 0, "disagree": 0, "too_close_to_tell": 1}, "mean_difference": 0.02, "mean_absolute_difference_as_percent_of_the_mean_size": 2.5, "mean_absolute_difference_in_changes_between_members_as_percent_of_their_mean_size": null}}}]}